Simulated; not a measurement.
{"reaction": "W(CH3)6 + CH3 → W(CH2)(CH3)5 + CH4", "what": "Abstraction in the gas: CH3 takes H from C.", "about": "One reaction of two uncharged molecules in the gas. The first is a precursor for atomic layer or chemical vapour deposition, a fragment of one or the product of its earlier exchanges, and the other a co-reactant, etchant, by-product or radical that it may meet. Such reactions run where doses overlap, and are only analogues of those on a surface. The reaction was listed by rule, so the same pair may react faster in another way, and its molecules may never have been made. Each is taken as a monomer, though some, such as BH3 and many of Al's, dimerise. Formulas show which atoms are joined, and no multiple bonds.", "method": {"program": "PySCF 2.15.1, in Gaussian basis sets with density fitting. Elements beyond Kr have scalar-relativistic core potentials, and lighter ones no relativity.", "search": "The learned potential OrbMol-v2 searched each molecule's shapes, conformers and spins. It sought the path from random guesses with the bonds half made, and by drawing the free molecules together, and followed each saddle down on both sides. Isomers of one complex are taken to interconvert freely.", "structures": "The lowest few forms of each molecule and the lowest path's saddles were relaxed in ωB97X-D3(BJ), in def2-TZVP with def2-SVP on C and H. So were that path's intermediates, and the reactants' complex and the deepest one where the potential binds them by over 34 kJ/mol, in one whole spin. That functional also gave the harmonic vibrations (by finite differences), the dipoles, the Mayer bond orders and the Hirshfeld charges, whose free atoms are spherical, spin-restricted Hartree–Fock ones.", "energies": "Single points on those structures in def2-TZVPD, with no counterpoise correction. ωB97M-V is the main method, and each molecule has the spin that is lowest in it. Open shells are unrestricted, and so is a singlet saddle, pair's complex or molecule with a partly filled d shell, where ωB97X-D3(BJ) finds that lower. Those states were tested for stability only in that functional, from which the others start. The d⁰ molecules of Cr, Ru and Os were tested too, unless a doubt says otherwise, but are taken as open shells only where all four functionals prefer that by 8 kJ/mol or more, since exact exchange favours it. Other singlet molecules are restricted and untested. r²SCAN has no exact exchange, and usually puts barriers too low. Spin–orbit coupling is left out, but for the levels of free O, OH and halogen atoms, which are from separate first-order PBE0 runs in our DFT code.", "thermal_terms": "Ideal gases at 1 bar, of rigid rotors with unscaled harmonic vibrations, each in one conformer. The entropy of modes under about 100 cm⁻¹ is damped by Grimme's formula. All the methods share these terms.", "rates": "Transition-state theory from the free reactants over each saddle, with Eckart's tunnelling. That is in series with their meeting, as hard spheres 5 Å across, and with the products' parting, by detailed balance with such a meeting (or for a single product, with its falling apart at kT/h). They're forward rates, in the limit of high pressure, with any complex in a steady state. An error of 10 kJ/mol changes one eightfold at 300 °C. The shared entropies' error can be tenfold too, and isn't in the spread."}, "known_errors": ["Against measurements on small molecules, ωB97M-V missed three of our five marks. Its reaction enthalpies are off by 7 kJ/mol on average (8%) in 27 cases with no transition metal, which passed, and by 20 (24%) in 14 with one, which missed. Its 16 rates of abstraction are off threefold on average, which passed. Its 12 other rates are off twentyfold, and their changes between like cases by 106%, which missed. The worst are its only two of transition metals: Ti(NMe2)4 with NH3 is ten million times too slow, for no known reason, and Fe(CO)4 with H2, which changes spin, 20,000 times too fast. Its 20 activation energies are off by 7 kJ/mol (42%), which missed. In that order CCSD(T), which lacks that Ti case, is off by 6%, 16%, elevenfold, eightfold and 21%. Four more cases have no calculated rate. Nearly all the rates are of silanes and germanes, and none is of Mo, W, Ru, Rh or Ir, nor of an exchange between centres, a silylation, an addition to an oxo or a transfer of O.", "In 47 random cases with a rate, most of them small, a separate search from other random starts gave one over ten times higher in 1 (2%), by 300,000 times, and over ten times lower in 2.", "DFT refines only the potential's lowest saddle for a stage, unless that fails. "], "molecules": {"W(CH3)6": {"spin": "singlet", "reacting_bonds": ["C–H 1.10 Å, order 0.94"], "charges_e": ["W +0.64", "C -0.24"], "dipole_D": 1.19, "symmetry_number": 3}, "CH3": {"spin": "doublet", "dipole_D": 0.0, "symmetry_number": 6}, "W(CH2)(CH3)5": {"spin": "doublet", "charges_e": ["W +0.63"], "dipole_D": 0.59, "symmetry_number": 1}, "CH4": {"spin": "singlet", "reacting_bonds": ["C–H 1.10 Å, order 1.00"], "dipole_D": 0.0, "symmetry_number": 12}}, "reaction_enthalpy_at_298_K_kJ_mol": {"ωB97M-V": -33.4, "PW6B95-D3(BJ)": -38.7, "PBE0-D3(BJ)": -35.2, "r²SCAN-D4": -33.9, "range": "5.3 kJ/mol, 15% of their mean size", "signs": "agree"}, "of_which_zero_point_kJ_mol": 1.9, "reaction_entropy_at_298_K_J_mol_K": 15.6, "ωB97M-V_reaction_free_energy_at_1_bar_kJ_mol": {"100 °C": -38.8, "200 °C": -39.7, "300 °C": -40.5, "400 °C": -41.2}, "paths": [{"whole_spin": "doublet", "tries": 208, "path": "The lowest found. A lower one may exist.", "stages": [{"saddle_between": "the reactants' complex and the products' complex, by descents on the potential, whose saddle is like this one", "imaginary_mode_cm-1": "1543i", "enthalpy_over_the_free_reactants_at_298_K_kJ_mol": {"ωB97M-V": 34.0, "PW6B95-D3(BJ)": 20.1, "PBE0-D3(BJ)": 16.4, "r²SCAN-D4": 14.9, "range": "19.1 kJ/mol, 89% of their mean size", "signs": "agree"}, "of_which_zero_point_kJ_mol": -1.9, "entropy_at_298_K_J_mol_K": -130.7, "parting": ["C–H 1.28 Å, order 0.56"], "forming": ["C–H 1.43 Å, order 0.47"], "charge_on_the_first_reactants_atoms_e": -0.02, "spin_on_them": 0.46, "structure_Å": "W 0.00 0.00 0.00; C -0.16 -2.10 -0.37; H -0.62 -2.38 -1.33; H 0.87 -2.50 -0.34; H -0.73 -2.57 0.44; C -1.02 1.23 1.47; H -1.82 1.87 1.10; H -0.28 1.85 2.01; H -1.45 0.52 2.20; C 1.16 -0.31 1.76; H 1.77 0.59 1.96; H 1.86 -1.14 1.54; H 0.60 -0.56 2.67; C 1.71 0.18 -1.21; H 2.29 1.11 -1.20; H 2.54 -0.68 -0.79; H 1.54 -0.13 -2.25; C -2.09 -0.24 -0.55; H -2.72 0.64 -0.45; H -2.07 -0.52 -1.62; H -2.54 -1.08 0.00; C -0.39 1.83 -1.12; H -0.21 1.67 -2.19; H 0.36 2.55 -0.76; H -1.38 2.27 -0.98; C 3.68 -1.51 -0.55; H 3.25 -2.48 -0.29; H 4.19 -1.00 0.28; H 4.23 -1.50 -1.50"}], "lowest_complexes_found": [{"what": "the reactants' complex", "enthalpy_over_the_free_reactants_at_298_K_kJ_mol": {"ωB97M-V": -0.4, "PW6B95-D3(BJ)": -1.6, "PBE0-D3(BJ)": -1.5, "r²SCAN-D4": -0.6, "range": "1.2 kJ/mol, of values near zero", "signs": "too near zero to tell"}, "entropy_at_298_K_J_mol_K": -100.9, "parting": ["C–H 1.10 Å, order 0.95"], "forming": ["C–H 2.85 Å, order 0.00"], "charge_on_the_first_reactants_atoms_e": -0.02, "spin_on_them": 0.04}]}], "rates": {"°C": [100, 200, 300, 400], "log10_rate_constant_cm3_per_molecule_and_s": {"ωB97M-V": [-17.3, -16.5, -15.9, -15.4], "PW6B95-D3(BJ)": [-15.5, -15.0, -14.6, -14.3], "PBE0-D3(BJ)": [-15.0, -14.6, -14.3, -14.1], "r²SCAN-D4": [-14.8, -14.4, -14.2, -13.9], "range": [2.5, 2.1, 1.7, 1.5]}, "ωB97M-V_log10_chance_per_collision": [-8.1, -7.3, -6.7, -6.3], "ωB97M-V_limited_at_300_°C_by": "a saddle", "ωB97M-V_tunnelling_factor_at_the_highest_saddle": [5.4, 2.7, 2.0, 1.6]}, "doubts": ["Some of these results are doubtful; see the notes after them."], "notes_on_the_results": {"doubts": ["In ωB97X-D3(BJ) W(CH2)(CH3)5 has a doublet form at least 208 kJ/mol lower, in which a new C–C bond has formed, so it may not last."]}, "run_times": ["search over shapes, conformers and spins, with the learned potential OrbMol-v2 (25 atoms): 59 s on 16 vCPUs (Intel Xeon).", "ωB97X-D3(BJ) relaxations and vibrations, and single points in four functionals, in PySCF, 2 runs (24 to 25 atoms): 1,721 to 3,377 s each on 8 vCPUs (AMD EPYC, Intel Xeon).", "search over shapes, conformers and spins, with the learned potential OrbMol-v2, 3 runs (4 to 24 atoms): 9 to 138 s each on 4 vCPUs (AMD EPYC, Intel Xeon).", "ωB97X-D3(BJ) relaxations and vibrations, and single points in four functionals, in PySCF, 2 runs (4 to 5 atoms): 15 to 17 s each on 4 vCPUs (AMD EPYC).", "search for a reaction's path, with the learned potential OrbMol-v2, 2 runs (29 atoms): 914 to 989 s each on 16 vCPUs (AMD EPYC).", "ωB97X-D3(BJ) saddle search and vibrations, and single points in four functionals, in PySCF (29 atoms): 4,497 s on 8 vCPUs (Intel Xeon).", "ωB97X-D3(BJ) relaxation of a complex, its vibrations, and single points in four functionals, in PySCF (29 atoms): 4,382 s on 8 vCPUs (Intel Xeon)."]}